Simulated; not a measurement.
{"formula": "Ra2CeIrO6", "space_group": "Fm-3m", "property": "magnetocrystalline anisotropy and orbital moments", "method": {"name": "r²SCAN with spin–orbit coupling, by second variation with a local stand-in for r²SCAN's exchange–correlation kernel in the spins' response", "program": "dft", "known_error": "On 20 ferromagnetic metals in our tests, given their measured structures and orders, it had the measured easy direction for 15 and the anisotropy constant within a factor of two for 10, but another order can reverse its sign."}, "notes": ["These values belong to the calculated collinear order, which may well not be the real one, and another order would have others.", "The finest k-mesh has 216 points, with 93 empty bands and a smearing of 0.1 eV.", "By its cubic symmetry the crystal has no anisotropy of second order.", "The remaining notes are on the crystal's structure and ground state.", "Nearly all the compounds of Ra from which the hull is built are copies of like elements' compounds, so a missing competing phase is likelier than usual.", "r²SCAN leaves the 4f electron of trivalent Ce at the Fermi level, which can make an insulator a metal. A partly filled 4f shell has several states in r²SCAN, and a calculation can end in one that is up to 0.1 eV per atom above the lowest.", "Without a U, r²SCAN can turn an insulating oxide or halide with moments into a metal.", "The magnetic orders were compared without spin–orbit coupling, which is strong on Ir, and can change which is lowest.", "r²SCAN can give a metal moments that are too large, or that the real one lacks, and can choose the wrong order."], "caution": "The crystal's structure or ground state is in some doubt; see the notes after the results.", "values": {"anisotropy_constant_MJ_per_m3": null}, "structure": {"cell": {"a": 8.514}, "sites": [["Ra", "8c", 0.25, 0.25, 0.25], ["Ce", "4a", 0, 0, 0], ["Ir", "4b", 0.5, 0.5, 0.5], ["O", "24e", 0.2635, 0, 0]], "relaxed_in": "r²SCAN", "starting_structure": "a guess, made by putting other elements into another crystal's structure, with its cell estimated from like compounds, by learned potentials and a fit to DFT's volumes"}, "ground_state": {"method": "r²SCAN", "program": "dft", "energy_above_hull_meV_per_atom": 0, "magnetic_order": "ferromagnetic"}, "notes_on_the_results": {"notes": ["None of the figures below is given as a value, since it is an oxide or a halide that comes out as a metal, which is often false and then spoils the anisotropy.", "Spin–orbit coupling is added to the collinear state by second variation. In r²SCAN the spin moments within atomic spheres are Ce −0.06, Ir 0.48, O 0.06 μB. The net spin moment gives μ₀M = 0.08 T.", "Orbital moments within atomic spheres, in second variation, with the spins along a, and positive where parallel to the atom's spin: Ce −0.053; Ir 0.231; O 0.011 μB.", "The remaining notes are on the crystal's structure and ground state.", "The Ir ions lie on a symmetry axis and, by a rough count from the net moment, may have their d level partly filled. Uniform strains that split it led to no clearly lower state, but no run started from a Jahn–Teller distortion that alternates from ion to ion. So r²SCAN could have missed a gap that needs such a distortion, or an order of the orbitals or charges.", "Spin–orbit coupling takes the ground state's largest spin moment from 0.48 to 0.23 μB."]}, "run_times": {"this_property": ["r²SCAN single point with force-theorem magnetic anisotropy (10 atoms, 6×6×6 k-mesh, spin-polarised): 57 s on 4 vCPUs (Intel Xeon)."]}}